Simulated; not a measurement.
{"series": "Paramagnetic pairs with Ag on a site of Zn in wurtzite ZnO, at the charge -1", "what_changes": "its partner (a small v is a vacancy)", "about": "These values are gathered from the members' own records, and the series may have further members that aren't given here. A pair of members is compared in the methods that have both. The methods disagree on it if two put it in opposite orders, each by more than any stated margin, and it's otherwise too close to tell if one is within that margin. Signs are counted likewise. A percentage is null where the mean size is within the margin. Agreement between methods doesn't show that they're right.", "quantities": [{"quantity": "the principal hyperfine coupling of ¹⁷O, for the shell and along the axis where it's largest in HSE06, in MHz", "methods_and_checks": ["These are calculated by DFT in VASP, in HSE06, a dielectric-dependent PBE0, r²SCAN and PBEsol, all at HSE06's static structure, with no spin–orbit coupling. Even in the hybrids, a small isotropic part can be off by tens of per cent or more for that reason, as each record's tests on radicals show. Each cell has one k-point. For the same spin density a coupling goes as 1/S. Against measured couplings, HSE06's median error in size was 7% for nuclei other than transition-metal guests' own, which passed our check, and 39% for those, which missed it: d³ and d⁵ ions were too small, and the d⁷ and d⁸ ions of Co, Ni and Cu too large."], "members": [{"member": "Li_Zn, S = 1/2", "HSE06": -112.0, "DD-PBE0": -109.0, "r²SCAN": -108.0, "PBEsol": -72.8}, {"member": "N_O, S = 1/2", "HSE06": -18.5, "DD-PBE0": -18.4, "r²SCAN": -20.8, "PBEsol": -19.1}, {"member": "Na_Zn, S = 1/2", "note": "its one k-point may be rough", "HSE06": -129.0, "DD-PBE0": -126.0, "r²SCAN": -122.0, "PBEsol": -83.8}], "agreement": {"margin": 1.0, "all methods": {"on_each_member's_sign": {"agree": 3, "disagree": 0}, "on_each_pair's_order": {"agree": 3, "disagree": 0}}, "DD-PBE0 against HSE06": {"on_each_member's_sign": {"agree": 3, "disagree": 0}, "on_each_pair's_order": {"agree": 3, "disagree": 0}, "mean_difference": 2.03, "mean_absolute_difference_as_percent_of_the_mean_size": 2.4, "mean_absolute_difference_in_changes_between_members_as_percent_of_their_mean_size": 2.6}, "r²SCAN against HSE06": {"on_each_member's_sign": {"agree": 3, "disagree": 0}, "on_each_pair's_order": {"agree": 3, "disagree": 0}, "mean_difference": 2.9, "mean_absolute_difference_as_percent_of_the_mean_size": 5.1, "mean_absolute_difference_in_changes_between_members_as_percent_of_their_mean_size": 8.4}, "PBEsol against HSE06": {"on_each_member's_sign": {"agree": 3, "disagree": 0}, "on_each_pair's_order": {"agree": 3, "disagree": 0}, "mean_difference": 27.9, "mean_absolute_difference_as_percent_of_the_mean_size": 32.8, "mean_absolute_difference_in_changes_between_members_as_percent_of_their_mean_size": 41.4}}}, {"quantity": "the principal hyperfine coupling of ⁶⁷Zn, for the shell and along the axis where it's largest in HSE06, in MHz", "methods_and_checks": ["These are calculated by DFT in VASP, in HSE06, a dielectric-dependent PBE0, r²SCAN and PBEsol, all at HSE06's static structure, with no spin–orbit coupling. Even in the hybrids, a small isotropic part can be off by tens of per cent or more for that reason, as each record's tests on radicals show. Each cell has one k-point. For the same spin density a coupling goes as 1/S. Against measured couplings, HSE06's median error in size was 7% for nuclei other than transition-metal guests' own, which passed our check, and 39% for those, which missed it: d³ and d⁵ ions were too small, and the d⁷ and d⁸ ions of Co, Ni and Cu too large."], "members": [{"member": "Li_Zn, S = 1/2", "HSE06": -8.39, "DD-PBE0": -8.31, "r²SCAN": -9.25, "PBEsol": -7.88}, {"member": "N_O, S = 1/2", "HSE06": -23.4, "DD-PBE0": -23.2, "r²SCAN": -24.7, "PBEsol": -19.8}, {"member": "Na_Zn, S = 1/2", "note": "its one k-point may be rough", "HSE06": -8.56, "DD-PBE0": -8.49, "r²SCAN": -9.56, "PBEsol": -8.31}], "agreement": {"margin": 1.0, "all methods": {"on_each_member's_sign": {"agree": 3, "disagree": 0}, "on_each_pair's_order": {"agree": 2, "disagree": 0, "too_close_to_tell": 1}}, "DD-PBE0 against HSE06": {"on_each_member's_sign": {"agree": 3, "disagree": 0}, "on_each_pair's_order": {"agree": 2, "disagree": 0, "too_close_to_tell": 1}, "mean_difference": 0.117, "mean_absolute_difference_as_percent_of_the_mean_size": 0.9, "mean_absolute_difference_in_changes_between_members_as_percent_of_their_mean_size": 0.9}, "r²SCAN against HSE06": {"on_each_member's_sign": {"agree": 3, "disagree": 0}, "on_each_pair's_order": {"agree": 2, "disagree": 0, "too_close_to_tell": 1}, "mean_difference": -1.05, "mean_absolute_difference_as_percent_of_the_mean_size": 7.8, "mean_absolute_difference_in_changes_between_members_as_percent_of_their_mean_size": 2.9}, "PBEsol against HSE06": {"on_each_member's_sign": {"agree": 3, "disagree": 0}, "on_each_pair's_order": {"agree": 2, "disagree": 0, "too_close_to_tell": 1}, "mean_difference": 1.45, "mean_absolute_difference_as_percent_of_the_mean_size": 10.8, "mean_absolute_difference_in_changes_between_members_as_percent_of_their_mean_size": 22.3}}}]}